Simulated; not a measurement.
{"formula": "Ra2CaPaO6", "space_group": "C2/m", "property": "orbital make-up of the electronic states", "method": {"name": "r²SCAN, with Löwdin's projections of the states", "program": "our DFT code", "known_error": "In our tests on 61 crystals, our DFT code and VASP agreed within 0.05 eV on a centre and 1 point on a share nine times in ten, but another choice of orbitals often changes a share by 10 to 60% of itself, and typically moves a centre by 0.1 eV, or by 0.3 for an early metal's d and 0.7 for a metal's p."}, "notes": ["Our DFT code projects the states on free atoms' orbitals, made orthogonal by Löwdin's method, and our own script averages over energy, so counts and shares are approximate.", "A shell's centre is the mean energy of the middle 80% of its filled states, over all its element's atoms, and its marks are the means around their 10% and 90% points. Its count includes its share of the bonds, so a formally empty shell has one too.", "What a shell has below the lowest energy that is counted, as in the 2s bands of N, O and F, is left out, so its count can be short.", "Energies are from the Fermi level, and states are counted down to −12 eV. A shell may have gaps between its marks, so its centre is a mean and needn't be a level. Weight in a distant band can pull a mark far out, and the centre too.", "In reality the 5f states of Pa are much changed by spin–orbit coupling and by correlation, which are left out, so their figures are only a rough guide.", "Densities of states are of both spins, and are converged to about 5%, except beside narrow peaks and in dips. Those at the Fermi level are averaged over about 0.1 eV, so beside a steep edge they take in its tail.", "The rest of the states lies in shells that aren't named, such as most elements' outer s, or in no orbital, as between the atoms. Most metals' empty p shells aren't projected on, so their neighbours' counts and shares take in part of that weight.", "The empty d shells of Ra and Ca are projected on for the shares, and not for the counts.", "The d shells of Ra, Ca and Pa are wide enough to take in part of the neighbours' states, so their weight in the filled states and at the Fermi level can be too high.", "The remaining notes are on the crystal's structure and ground state.", "Nearly all the compounds of Ra from which the hull is built are copies of like elements' compounds, so a missing competing phase is likelier than usual.", "Few compounds of Pa have been made, so a missing competing phase is likelier than usual.", "Without a U, r²SCAN can turn an insulating oxide or halide with moments into a metal.", "r²SCAN can give a metal moments that are too large, or that the real one lacks, and can choose the wrong order."], "caution": "The crystal's structure or ground state is in some doubt; see the notes after the results.", "structure": {"cell": {"a": 10.856, "b": 6.216, "c": 6.319, "beta": 125.43}, "sites": [["Ra", "4i", 0.2517, 0, 0.7549], ["Ca", "2a", 0, 0, 0], ["Pa", "2d", 0, 0.5, 0.5], ["O", "4i", 0.26, 0, 0.316], ["O", "8j", 0.0311, 0.2602, 0.7715]], "relaxed_in": "r²SCAN", "starting_structure": "a guess, made by putting other elements into another crystal's structure, with its cell estimated from like compounds, by learned potentials and a fit to DFT's volumes"}, "values": {"filled_shells": {"Pa 6d": {"electrons_per_atom": 1.8, "centre_eV": -2.63, "lower_mark_eV": -5.8, "upper_mark_eV": -2.1}, "Pa 5f": {"electrons_per_atom": 1.6, "centre_eV": -1.48, "lower_mark_eV": -2.1, "upper_mark_eV": -0.6}, "O 2p": {"electrons_per_atom": 4.9, "centre_eV": -1.59, "lower_mark_eV": -2.9, "upper_mark_eV": -0.4}}, "states_at_the_fermi_level_per_eV_per_atom": 0.57, "mean_states_per_eV_per_atom_in_ranges_from_the_fermi_level": {"−1.5 to 0 eV": 1.02, "−0.3 to 0 eV": 0.61, "0 to 0.3 eV": 0.33, "0 to 1.5 eV": 0.067}, "shares_at_the_fermi_level_percent": {"O 2p": 83, "Pa 5f": 5, "Ca 3d": 2, "Ra 6d": 1, "the rest": 9}, "states_at_the_fermi_level_per_eV_per_atom_of_its_element": {"Ra 6d": 0.042, "Ca 3d": 0.11, "Pa 6d": 0.004, "Pa 5f": 0.29, "O 2p": 0.79}}, "ground_state": {"method": "r²SCAN", "program": "our DFT code", "energy_above_hull_meV_per_atom": 6, "magnetic_order": "ferromagnetic", "kind_of_order_is_decided_in_this_method": false}, "notes_on_the_results": {"notes": ["Within 1.5 eV of the Fermi level the density of states, per eV and atom and averaged over about 0.1 eV, is highest (1.85) at the lower end of that range. Within 1.5 eV of the Fermi level it is lowest (0.000) at the upper end of that range.", "The remaining notes are on the crystal's structure and ground state.", "The crystal's relaxation began in space group P2_1/c with 20 atoms in the primitive cell, and ended within 0.03 Å of the higher symmetry of space group C2/m.", "The magnetic order is undecided, since a rougher run with opposed spins, which are slight within the atomic spheres, ended near or below parallel spins and wasn't followed up.", "Spin–orbit coupling takes the ground state's density of states at the Fermi level from 0.57 to 0.74 per eV per atom. So large a change may come from a sharp peak, and is then unreliable.", "Spin–orbit coupling takes the ground state's largest spin moment from 0.15 to 0.07 μB."]}, "run_times": {"this_property": ["Our DFT code, r²SCAN single point with density of states, 2 runs (20 atoms, 144 k-points, 968-point k-mesh for the density of states, spin-polarised): 2.1 to 6.1 min each on 16 vCPUs.", "Of these, the runs added for the analysis of the shells (methods run: r²SCAN) used 98 vCPU-minutes.", "Of these, the runs added for the analysis of the Fermi level (methods run: r²SCAN) used 34 vCPU-minutes.", "A calculation may also rest on runs that weren't added for it."]}}